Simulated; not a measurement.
{"formula": "Mg8Ga3", "space_group": "P-1", "property": "Bader charges", "method": {"name": "r²SCAN, with Bader's analysis of the density", "program": "our DFT code", "known_error": "In our tests on over 100 crystals, our DFT code's and VASP's mean charges of an element differed by 0.01 e in the median, and by about 0.3 e at most, in perchlorates, where our DFT code's match a calculation with all the electrons."}, "notes": ["Sites are numbered by element in the order of the structure's list, and are given only where an element's atoms differ by 0.05 e or more.", "A Bader charge is not an oxidation state: in a salt it's usually smaller, and in an alloy it also counts how the atoms share the space.", "Our own script averages the atoms' charges, and gives any maximum of the density on a bond between two like atoms of a non-metal or metalloid to those atoms.", "Electrons between the atoms, as in an electride, count as an atom's unless the density has a maximum there."], "structure": {"cell": {"a": 8.028, "b": 8.223, "c": 8.289, "alpha": 98.53, "beta": 101.84, "gamma": 119.84}, "sites": [["Mg", "2i", 0.0285, 0.7107, 0.1614], ["Mg", "2i", 0.0329, 0.7021, 0.7999], ["Mg", "2i", 0.1619, 0.1244, 0.3969], ["Mg", "2i", 0.2023, 0.5092, 0.6087], ["Mg", "2i", 0.2754, 0.1481, 0.8044], ["Mg", "2i", 0.3858, 0.4053, 0.1478], ["Mg", "2i", 0.4248, 0.7742, 0.3895], ["Mg", "2i", 0.4498, 0.0585, 0.1654], ["Ga", "1a", 0, 0, 0], ["Ga", "1h", 0.5, 0.5, 0.5], ["Ga", "2i", 0.181, 0.8424, 0.5364], ["Ga", "2i", 0.3219, 0.6612, 1.0005]], "relaxed_in": "r²SCAN", "starting_structure": "a guess, made by putting other elements into a known structure and scaling its cell"}, "values": {"mean_charges_e": {"Mg": 1.38, "Ga": -3.69}, "charges_of_unlike_sites_e": {"Mg1": 1.39, "Mg2": 1.33, "Mg3": 1.43, "Mg4": 1.43, "Mg5": 1.31, "Mg6": 1.42, "Mg7": 1.43, "Mg8": 1.34, "Ga1": -3.75, "Ga2": -3.51, "Ga3": -3.7, "Ga4": -3.74}, "mean_basin_volumes_Å3": {"Mg": 8.5, "Ga": 51.2}}, "ground_state": {"method": "r²SCAN", "program": "our DFT code", "energy_above_hull_meV_per_atom": 7, "magnetic_order": "none"}, "run_times": {"this_property": ["Our DFT code, r²SCAN single point with Bader charges (22 atoms, 6×6×6 k-mesh): 90 s on 16 vCPUs (Intel Xeon)."]}}